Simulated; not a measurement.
{"series": "Selective deposition: Mo(cht)(CO)₃ [tricarbonyl(cycloheptatriene)molybdenum] on a layer of Si(nPr)(OMe)₃ [trimethoxy(propyl)silane] on each surface", "what_changes": "the surface", "about": "These values are gathered from the members' own records, and the series may have further members that aren't given here. A pair of members is compared in the methods that have both. The methods disagree on it if two put it in opposite orders, each by more than any stated margin, and it's otherwise too close to tell if one is within that margin. Signs are counted likewise. A percentage is null where the mean size is within the margin. Agreement between methods doesn't show that they're right.", "quantities": [{"quantity": "the whole precursor's adsorption energy on the full layer, in eV", "methods_and_checks": ["Plane-wave PAW DFT on slabs in the DFT code. Learned potentials proposed the structures, r²SCAN+rVV10 converged them, and any other method is a single point on those. Energies have no zero-point terms. Each member has the fastest of its searched reactions, by transition-state theory at 250 °C and 10 Pa, so the sort can change along the series. A product can fall back until its by-product leaves, or until a further step uses it up, which is assumed to take a second. An H atom that splits off an arriving molecule on a metal is assumed not to return. The layer is one packing in a small periodic cell, on an ideal slab, and a missing molecule repeats in every cell. A real layer has a range of gaps, and boundaries and dirt, and can spread aside to make room. A co-reactant can also change it, as by hydrolysing a silane's remaining ligands. So these numbers don't say whether a real film grows. No barrier in a layer has been checked against a measurement. Forty cases on layers were searched again, from another seed and with twice the effort. In r²SCAN+rVV10, 76 bound states moved by 0.06 eV on average (5% of the binding), and three were lower by 0.2 to 0.9 eV. 126 reactions' tops moved by 0.15 eV (13% of their mean distance from the gas's level): 12 were lower by 0.2 to 1.3 eV, and 14 higher by 0.2 to 1.0. So the fastest rate at 250 °C moved over a hundredfold on 17 of 75 faces. Both searches share their potentials and their rules for sites, and can miss the same path. These are calculated steps on ideal slabs, and no forecast of whether or where a film grows, even where the methods agree. A rule that we built on such steps called 22 of 50 published cases of selective deposition rightly (44%), where always saying “no selectivity” gets 25."], "members": [{"member": "bare Mo(110)", "note": "It binds more strongly beyond a barrier to its entry.", "r²SCAN+rVV10": -0.78, "rev-vdW-DF2": -0.66, "optB88-vdW": -0.94}, {"member": "bare TiN(100)", "r²SCAN+rVV10": -1.08, "rev-vdW-DF2": -0.61, "optB88-vdW": -1.0}, {"member": "bare W(110)", "r²SCAN+rVV10": -0.88, "rev-vdW-DF2": -0.77, "optB88-vdW": -1.07}]}, {"quantity": "the energy of the fastest reaction's top on the full layer, from the reactants, in eV", "methods_and_checks": ["Plane-wave PAW DFT on slabs in the DFT code. Learned potentials proposed the structures, r²SCAN+rVV10 converged them, and any other method is a single point on those. Energies have no zero-point terms. Each member has the fastest of its searched reactions, by transition-state theory at 250 °C and 10 Pa, so the sort can change along the series. A product can fall back until its by-product leaves, or until a further step uses it up, which is assumed to take a second. An H atom that splits off an arriving molecule on a metal is assumed not to return. The layer is one packing in a small periodic cell, on an ideal slab, and a missing molecule repeats in every cell. A real layer has a range of gaps, and boundaries and dirt, and can spread aside to make room. A co-reactant can also change it, as by hydrolysing a silane's remaining ligands. So these numbers don't say whether a real film grows. No barrier in a layer has been checked against a measurement. Forty cases on layers were searched again, from another seed and with twice the effort. In r²SCAN+rVV10, 76 bound states moved by 0.06 eV on average (5% of the binding), and three were lower by 0.2 to 0.9 eV. 126 reactions' tops moved by 0.15 eV (13% of their mean distance from the gas's level): 12 were lower by 0.2 to 1.3 eV, and 14 higher by 0.2 to 1.0. So the fastest rate at 250 °C moved over a hundredfold on 17 of 75 faces. Both searches share their potentials and their rules for sites, and can miss the same path. These are calculated steps on ideal slabs, and no forecast of whether or where a film grows, even where the methods agree. A rule that we built on such steps called 22 of 50 published cases of selective deposition rightly (44%), where always saying “no selectivity” gets 25."], "members": [{"member": "bare Mo(110)", "note": "Mo(cht)(CO)₃ → Mo(cht)(CO)₃*, between the inhibitors. Its top is a constrained structure, and no saddle. Somewhere on its path inhibitors have moved across the face, with no barrier calculated for that.", "r²SCAN+rVV10": 0.08, "rev-vdW-DF2": 0.49, "optB88-vdW": 0.33}, {"member": "bare TiN(100)", "note": "Mo(cht)(CO)₃ → C₁₀H₇MoO₃* + H*, by C–H scission, on the face's metal atoms.", "r²SCAN+rVV10": 0.92, "rev-vdW-DF2": 1.31, "optB88-vdW": 0.92}, {"member": "bare W(110)", "note": "Mo(cht)(CO)₃ → Mo(cht)(CO)₂* + CO*. Its top is a constrained structure, and no saddle. Somewhere on its path inhibitors have moved across the face, with no barrier calculated for that.", "r²SCAN+rVV10": 0.24, "rev-vdW-DF2": 0.59, "optB88-vdW": 0.37}]}, {"quantity": "the whole precursor's adsorption energy on the layer with one molecule missing, in eV", "methods_and_checks": ["Plane-wave PAW DFT on slabs in the DFT code. Learned potentials proposed the structures, r²SCAN+rVV10 converged them, and any other method is a single point on those. Energies have no zero-point terms. Each member has the fastest of its searched reactions, by transition-state theory at 250 °C and 10 Pa, so the sort can change along the series. A product can fall back until its by-product leaves, or until a further step uses it up, which is assumed to take a second. An H atom that splits off an arriving molecule on a metal is assumed not to return. The layer is one packing in a small periodic cell, on an ideal slab, and a missing molecule repeats in every cell. A real layer has a range of gaps, and boundaries and dirt, and can spread aside to make room. A co-reactant can also change it, as by hydrolysing a silane's remaining ligands. So these numbers don't say whether a real film grows. No barrier in a layer has been checked against a measurement. Forty cases on layers were searched again, from another seed and with twice the effort. In r²SCAN+rVV10, 76 bound states moved by 0.06 eV on average (5% of the binding), and three were lower by 0.2 to 0.9 eV. 126 reactions' tops moved by 0.15 eV (13% of their mean distance from the gas's level): 12 were lower by 0.2 to 1.3 eV, and 14 higher by 0.2 to 1.0. So the fastest rate at 250 °C moved over a hundredfold on 17 of 75 faces. Both searches share their potentials and their rules for sites, and can miss the same path. These are calculated steps on ideal slabs, and no forecast of whether or where a film grows, even where the methods agree. A rule that we built on such steps called 22 of 50 published cases of selective deposition rightly (44%), where always saying “no selectivity” gets 25."], "members": [{"member": "bare Mo(110)", "r²SCAN+rVV10": -2.5, "rev-vdW-DF2": -2.06, "optB88-vdW": -2.02}, {"member": "bare TiN(100)", "r²SCAN+rVV10": -2.01, "rev-vdW-DF2": -1.4, "optB88-vdW": -1.81}, {"member": "bare W(110)", "r²SCAN+rVV10": -5.63, "rev-vdW-DF2": -4.95, "optB88-vdW": -4.77}]}, {"quantity": "the energy of the fastest reaction's top on the layer with one molecule missing, from the reactants, in eV", "methods_and_checks": ["Plane-wave PAW DFT on slabs in the DFT code. Learned potentials proposed the structures, r²SCAN+rVV10 converged them, and any other method is a single point on those. Energies have no zero-point terms. Each member has the fastest of its searched reactions, by transition-state theory at 250 °C and 10 Pa, so the sort can change along the series. A product can fall back until its by-product leaves, or until a further step uses it up, which is assumed to take a second. An H atom that splits off an arriving molecule on a metal is assumed not to return. The layer is one packing in a small periodic cell, on an ideal slab, and a missing molecule repeats in every cell. A real layer has a range of gaps, and boundaries and dirt, and can spread aside to make room. A co-reactant can also change it, as by hydrolysing a silane's remaining ligands. So these numbers don't say whether a real film grows. No barrier in a layer has been checked against a measurement. Forty cases on layers were searched again, from another seed and with twice the effort. In r²SCAN+rVV10, 76 bound states moved by 0.06 eV on average (5% of the binding), and three were lower by 0.2 to 0.9 eV. 126 reactions' tops moved by 0.15 eV (13% of their mean distance from the gas's level): 12 were lower by 0.2 to 1.3 eV, and 14 higher by 0.2 to 1.0. So the fastest rate at 250 °C moved over a hundredfold on 17 of 75 faces. Both searches share their potentials and their rules for sites, and can miss the same path. These are calculated steps on ideal slabs, and no forecast of whether or where a film grows, even where the methods agree. A rule that we built on such steps called 22 of 50 published cases of selective deposition rightly (44%), where always saying “no selectivity” gets 25."], "members": [{"member": "bare Mo(110)", "note": "Mo(cht)(CO)₃ → Mo(cht)(CO)₂* + CO*. Somewhere on its path inhibitors have moved across the face, with no barrier calculated for that.", "r²SCAN+rVV10": -5.96, "rev-vdW-DF2": -5.35, "optB88-vdW": -5.25}, {"member": "bare TiN(100)", "note": "[CH₃O]* + Mo(cht)(CO)₃ → [CH₃O]Mo(cht)(CO)₂* + CO, where the inhibitor's group is in square brackets.", "r²SCAN+rVV10": -0.71, "rev-vdW-DF2": -0.23, "optB88-vdW": -0.64}, {"member": "bare W(110)", "note": "Mo(cht)(CO)₃ → C₁₀H₇MoO₃* + H*, by C–H scission.", "r²SCAN+rVV10": -4.33, "rev-vdW-DF2": -3.66, "optB88-vdW": -3.37}]}]}